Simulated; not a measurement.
{"material": "P6₃/mmc Ti₃AlC₂(0001) on C2/m GaTe(20-1)", "family": "metals on semiconductors and insulators", "design": {"substrate": "GaTe", "film": "Ti3AlC2", "fit": 1}, "method": "One abrupt interface between two stoichiometric slabs in vacuum, at 0 K, with the film strained to the substrate. Indices are on the axes of each space group's standard setting. Each crystal was relaxed beforehand in r²SCAN+rVV10 in VASP. The learned potential PET-MAD ranked its faces and endings, and with D3 chose the arrangement, and but for magnetic metals and some other magnets set the film's thinning and inner displacements and each slab's far face, which DFT holds as they are. r²SCAN+rVV10 in our DFT code (PAW, 480 eV, dipole correction) relaxed up to 6 Å on each side of the interface, and the same atoms of each slab alone, for up to three pairs of endings. The values are those of the pair with the highest work of separation less the cost of its two cuts, which is the potential's less what the bare slabs gain in DFT. Band edges are those of the unstrained bulk crystals in HSE06, plus any spin–orbit shift from r²SCAN in VASP, lined up by the atoms' potentials in each slab's middle, and followed to the interface along any field there.", "check_against_measurements": {"summary": "The barriers were compared with published measurements on 249 pairs, whatever face was measured and with a pair's two barriers related by its measured gap, and were 0.45 eV off for electrons and 0.53 for holes (root mean square), with the largest misses on wide gaps. Their differences between two substrates under one metal beat predicting none, though for electrons only narrowly without the gaps of over 5 eV, but those between two metals on one substrate didn't: they were 0.44 eV off against 0.38, though 70% of those measured at 0.2 eV or more had the right sign. The works were compared with those of 62 pairs, mostly from liquid drops on ceramics or glass and then raised by 28% (the median by which the solid metals' calculated surface energies exceed their liquids' measured surface tensions), and were 0.76 J/m² too high on average, most of all on nitrides, SiC and diamond, and their differences were worse than predicting none (1.04 against 0.54 J/m²). The dipole is unchecked. Where two metals' barriers were calculated to differ by 0.65 eV or more, the measured difference was typically a third of that, so a ranking of metals is the calculation's, and may not hold in real contacts. The 25 electron barriers that were calculated at 0.6 eV or less, with 1.5 eV or more for holes, were 0.5 eV too low on average. About a fifth of the library was added after this comparison: most of its magnets, ordered alloys and semimetals, every crystal of over 24 atoms, and those with Pr, Nd or a noble gas. Eleven electron barriers with those metals, seven of them Cr's, were then 0.77 eV off, or 0.43 without Cr on BN, which was 2.2 eV too low. Three more were stopped unfinished.", "properties": {"electron barrier": {"bar": "missed, with an error in a change of substrate of 0.63 eV, against a bar of 0.40 and 1.31 for predicting no change", "least_change_taken_as_resolved": "0.65 eV"}, "hole barrier": {"bar": "missed, with an error in a change of substrate of 0.80 eV, against a bar of 0.40 and 1.71 for predicting no change", "least_change_taken_as_resolved": "0.8 eV"}}, "failed": {"a barrier's change between two metals on one substrate": "an error of 0.44 eV, against a bar of 0.40 and 0.38 for predicting no change", "work of separation": "an error in a change of 1.04 J/m², against a bar of 0.45 and 0.54 for predicting no change"}}, "known_limit": "Against measurements of liquid metals on crystals with a gap, this method's works of separation did worse than predicting no change. They are those of ideal, clean faces, and can be many times the measured ones, above all on diamond, SiC and nitrides. Our DFT code often warns that a k-mesh, which is shifted off Γ, lacks the crystal's symmetry. For 107 bulk crystals with that warning, the HSE06 gaps were within 0.1 eV of VASP's. Its effect on the slabs is untested.", "warnings": ["Nothing tests how far the two crystals would react in time, or whether this interface could be grown. Other faces, endings or oxygen contents can give very different values."], "caution": "Some of these results are doubtful; see the notes after them.", "substrate": {"formula": "GaTe", "space_group": "C2/m", "lattice_lengths_A": [17.613, 4.071, 10.493], "face": "(20-1)", "cells_in_the_ending": 1, "outer_planes_before_relaxing": "Te, Te₂ at 0.8 Å, Ga₂ at 1.5 Å, Ga at 2.4 Å", "on_the_relaxed_bare_face": "each element's outermost atom lies at a depth of 0.0 Å for Te and 1.3 Å for Ga", "hse06_gap_eV": 1.65, "r2scan_rvv10_gap_without_spin_orbit_coupling_eV": 1.33, "spin_orbit_coupling_included": true, "bare_ionisation_energy_eV": 5.04, "bare_electron_affinity_eV": 3.39}, "film": {"formula": "Ti3AlC2", "space_group": "P6_3/mmc", "lattice_lengths_A": [3.067, 3.067, 18.604], "face": "(0001)", "cells_in_the_ending": 1, "outer_planes_before_relaxing": "Ti, C at 1.1 Å, Ti at 2.4 Å", "on_the_relaxed_bare_face": "each element's outermost atom lies at a depth of 0.0 Å for Ti, 1.0 Å for C and 7.0 Å for Al", "note": "The lattice lengths are the unstrained crystal's, and the bare levels the strained film's.", "bare_work_function_eV": 4.84}, "fit": "12 cells of Ti₃AlC₂(0001) on 2 of GaTe(20-1), with [5-4-10] along [010], in 96.4 Å² and 216 atoms; the film is strained by +0.9% and −2.2% in the plane and +0.5% along its normal", "values": {"electron_barrier_eV": 1.28, "hole_barrier_eV": 0.37, "work_of_separation_J_per_m2": 2.19, "shortest_distance_across_A": 2.64, "interface_dipole_eV": 0.16}, "standard_errors": {}, "definitions": {"electron_barrier_eV": "The substrate's conduction edge less the Fermi level.", "hole_barrier_eV": "The Fermi level less the substrate's valence edge.", "work_of_separation_J_per_m2": "The energy to part the interface into two relaxed slabs, with the film still strained.", "shortest_distance_across_A": "The shortest distance between an atom of the substrate and one of the film.", "interface_dipole_eV": "How far joining raises the film's levels against the substrate's, from where a common vacuum level puts them."}, "search": ["the learned potential PET-MAD, with D3's dispersion, relaxed 32 placings of 2 pairs of endings, and has a work of separation of 2.40 J/m² for this one", "GaTe ends, before relaxing and in one cell of its face, in Te, Te₂ at 0.8 Å, Ga₂ at 1.5 Å, Ga at 2.4 Å", "Ti₃AlC₂ ends, before relaxing and in one cell of its face, in Ti, C at 1.1 Å, Ti at 2.4 Å"], "other_endings": [], "bonding": "shortest distance across 2.64 Å (Ti–Te, the film's atom first); contacts within 1.17 times their covalent radii and 0.7 Å of both atoms' shortest: Ti–Te 17.6 per nm² at 2.64–3.10 Å, Ti–Ga 12.4 per nm² at 2.75–3.29 Å", "structure": {"cell_A": [[-8.142, 0.0, 0.0], [2.036, -11.842, 0.0], [0.0, 0.0, 51.2]], "symbols": "Te Te Te Ga Ga Ga Ga Ga Ga Te Te Te Te Te Te Ga Ga Ga Ga Ga Ga Te Te Te Te Te Te Ga Ga Ga Ga Ga Ga Te Te Te Te Te Te Ga Ga Ga Ga Ga Ga Te Te Te Te Te Te Ga Ga Ga Ga Ga Ga Te Te Te Te Te Te Ga Ga Ga Ga Ga Ga Te Te Te Al Ti C Ti C Ti Al Ti C Ti C Ti Al Ti C Ti C Ti Al Ti C Ti C Ti Al Ti C Ti C Ti Al Ti C Ti C Ti Al Ti C Ti C Ti Al Ti C Ti C Ti Al Ti C Ti C Ti Al Ti C Ti C Ti Al Ti C Ti C Ti Al Ti C Ti C Ti Al Ti C Ti C Ti Al Ti C Ti C Ti Al Ti C Ti C Ti Al Ti C Ti C Ti Al Ti C Ti C Ti Al Ti C Ti C Ti Al Ti C Ti C Ti Al Ti C Ti C Ti Al Ti C Ti C Ti Al Ti C Ti C Ti Al Ti C Ti C Ti Al Ti C Ti C Ti", "substrate_atoms": 72, "positions_from_the_learned_potential_A": [[-6.11, -2.72, 6.66], [-6.11, -10.89, 7.39], [-0.0, -6.37, 7.49], [-0.0, -1.63, 8.01], [-6.11, -4.82, 8.28], [-0.01, -10.27, 9.02], [-0.0, -7.94, 9.68], [0.0, -1.55, 10.43], [-6.11, -4.72, 10.69], [-6.11, -0.01, 11.2], [-6.11, -7.31, 11.31], [-0.0, -3.64, 12.05], [-6.11, -10.0, 14.2], [-0.0, -6.33, 14.93], [-6.11, -1.79, 15.05], [-0.0, -8.92, 15.54], [0.0, -0.24, 15.83], [-6.11, -5.72, 16.57], [-6.11, -3.38, 17.23], [-0.0, -8.85, 17.96], [0.0, -0.17, 18.25], [-6.11, -7.3, 18.74], [-0.0, -2.76, 18.86], [-0.0, -10.94, 19.59], [0.0, -5.45, 21.74], [-6.11, -1.78, 22.48], [-5.71, -8.79, 22.2], [-6.1, -4.42, 23.25], [0.17, -7.72, 23.26], [0.0, -0.76, 23.74], [1.69, -10.23, 24.23], [-5.96, -4.32, 25.77], [0.0, -8.95, 25.74], [0.25, -2.42, 25.93], [0.23, -11.81, 26.23], [-5.68, -7.17, 26.0], [-2.04, -2.72, 6.66], [-2.04, -10.89, 7.39], [-4.07, -6.37, 7.49], [-4.07, -1.63, 8.01], [-2.04, -4.82, 8.28], [-4.08, -10.27, 9.02], [-4.07, -7.94, 9.68], [-4.07, -1.55, 10.43], [-2.04, -4.72, 10.69], [-2.04, -0.01, 11.2], [-2.04, -7.31, 11.31], [-4.07, -3.64, 12.05], [-2.04, -10.0, 14.2], [-4.07, -6.33, 14.93], [-2.04, -1.79, 15.05], [-4.07, -8.92, 15.54], [-4.07, -0.24, 15.83], [-2.04, -5.72, 16.57], [-2.04, -3.38, 17.23], [-4.07, -8.85, 17.96], [-4.07, -0.17, 18.25], [-2.04, -7.3, 18.74], [-4.07, -2.76, 18.86], [-4.07, -10.94, 19.59], [-4.07, -5.45, 21.74], [-2.04, -1.78, 22.48], [-1.85, -9.03, 22.02], [-2.18, -4.42, 23.34], [-3.61, -7.55, 23.39], [-4.07, -0.71, 23.75], [-1.84, -10.19, 24.43], [-3.1, -4.89, 25.78], [-2.85, -7.92, 25.82], [-4.08, -2.2, 26.05], [-4.27, -10.43, 25.87], [-0.55, -5.98, 25.96], [-2.92, -8.08, 44.54], [-4.66, -8.41, 42.29], [-3.52, -9.73, 41.2], [-2.9, -8.09, 39.91], [-4.65, -8.42, 38.62], [-3.52, -9.73, 37.53], [-2.89, -8.09, 35.24], [-3.52, -9.73, 32.96], [-4.64, -8.41, 31.87], [-2.88, -8.08, 30.55], [-3.49, -9.74, 29.29], [-4.6, -8.43, 28.16], [-2.41, -11.04, 44.54], [-4.15, -11.37, 42.29], [-5.05, -0.85, 41.2], [-2.39, -11.05, 39.91], [-4.14, -11.38, 38.62], [-5.04, -0.85, 37.53], [-2.38, -11.05, 35.24], [-5.04, -0.85, 32.96], [-4.14, -11.37, 31.89], [-2.38, -11.03, 30.6], [-5.09, -0.89, 29.34], [-4.15, -11.39, 28.33], [-5.3, -10.05, 44.54], [1.11, -10.39, 42.29], [-5.9, -11.71, 41.2], [-5.28, -10.06, 39.91], [1.12, -10.39, 38.62], [-5.89, -11.71, 37.53], [-5.26, -10.06, 35.24], [-5.89, -11.71, 32.96], [1.12, -10.38, 31.88], [-5.27, -10.03, 30.6], [-5.9, -11.68, 29.33], [1.1, -10.35, 28.26], [-0.04, -9.06, 44.54], [-1.77, -9.4, 42.29], [-0.64, -10.72, 41.2], [-0.02, -9.07, 39.91], [-1.77, -9.4, 38.62], [-0.63, -10.72, 37.53], [-0.0, -9.08, 35.24], [-0.63, -10.72, 32.96], [-1.76, -9.4, 31.87], [-0.02, -9.05, 30.57], [-0.64, -10.7, 29.32], [-1.74, -9.4, 28.13], [-3.94, -2.15, 44.54], [-5.68, -2.49, 42.29], [-4.54, -3.81, 41.2], [-3.92, -2.17, 39.91], [-5.67, -2.5, 38.62], [-4.53, -3.81, 37.53], [-3.9, -2.17, 35.24], [-4.53, -3.81, 32.96], [-5.68, -2.51, 31.88], [-3.94, -2.19, 30.61], [-4.56, -3.81, 29.26], [-5.75, -2.52, 28.18], [-6.82, -1.17, 44.54], [-0.42, -1.51, 42.29], [-7.42, -2.82, 41.2], [-6.8, -1.18, 39.91], [-0.41, -1.51, 38.62], [-7.42, -2.83, 37.53], [-6.79, -1.18, 35.24], [-7.42, -2.83, 32.96], [-0.42, -1.51, 31.89], [-6.81, -1.19, 30.62], [-7.45, -2.82, 29.33], [-0.46, -1.46, 28.31], [-1.56, -0.18, 44.54], [-3.3, -0.52, 42.29], [-2.16, -1.84, 41.2], [-1.54, -0.19, 39.91], [-3.29, -0.52, 38.62], [-2.16, -1.84, 37.53], [-1.53, -0.2, 35.24], [-2.16, -1.84, 32.96], [-3.3, -0.52, 31.89], [-1.55, -0.17, 30.62], [-2.19, -1.84, 29.33], [-3.34, -0.55, 28.31], [-3.43, -5.11, 44.54], [-5.17, -5.45, 42.29], [-4.03, -6.77, 41.2], [-3.41, -5.13, 39.91], [-5.16, -5.46, 38.62], [-4.02, -6.77, 37.53], [-3.39, -5.13, 35.24], [-4.02, -6.77, 32.96], [-5.16, -5.46, 31.87], [-3.41, -5.14, 30.57], [-4.01, -6.78, 29.25], [-5.14, -5.46, 28.16], [-6.31, -4.13, 44.54], [0.09, -4.47, 42.29], [-6.91, -5.78, 41.2], [-6.29, -4.14, 39.91], [0.1, -4.47, 38.62], [-6.91, -5.79, 37.53], [-6.28, -4.14, 35.24], [-6.91, -5.79, 32.96], [0.1, -4.48, 31.87], [-6.29, -4.15, 30.57], [-6.91, -5.78, 29.22], [0.1, -4.44, 28.17], [-1.06, -3.14, 44.54], [-2.79, -3.48, 42.29], [-1.66, -4.8, 41.2], [-1.03, -3.15, 39.91], [-2.79, -3.48, 38.62], [-1.65, -4.8, 37.53], [-1.02, -3.16, 35.24], [-1.65, -4.8, 32.96], [-2.79, -3.49, 31.88], [-1.04, -3.17, 30.59], [-1.64, -4.79, 29.27], [-2.82, -3.48, 28.24], [-5.81, -7.09, 44.54], [0.6, -7.43, 42.29], [-6.41, -8.75, 41.2], [-5.78, -7.1, 39.91], [0.61, -7.43, 38.62], [-6.4, -8.75, 37.53], [-5.77, -7.1, 35.24], [-6.4, -8.75, 32.96], [0.61, -7.42, 31.87], [-5.77, -7.09, 30.56], [-6.37, -8.71, 29.27], [0.62, -7.44, 28.14], [-0.55, -6.1, 44.54], [-2.28, -6.44, 42.29], [-1.15, -7.76, 41.2], [-0.53, -6.11, 39.91], [-2.28, -6.44, 38.62], [-1.14, -7.76, 37.53], [-0.51, -6.12, 35.24], [-1.14, -7.76, 32.96], [-2.27, -6.44, 31.86], [-0.52, -6.12, 30.55], [-1.14, -7.76, 29.21], [-2.27, -6.41, 28.14]], "relaxed_positions_A": [[-6.11, -2.72, 6.66], [-6.11, -10.89, 7.39], [-0.0, -6.37, 7.49], [-0.0, -1.63, 8.01], [-6.11, -4.82, 8.28], [-0.01, -10.27, 9.02], [-0.0, -7.94, 9.68], [0.0, -1.55, 10.43], [-6.11, -4.72, 10.69], [-6.11, -0.01, 11.2], [-6.11, -7.31, 11.31], [0.0, -3.64, 12.05], [-6.11, -10.0, 14.2], [0.0, -6.33, 14.93], [-6.11, -1.79, 15.05], [0.0, -8.92, 15.54], [0.0, -0.24, 15.83], [-6.11, -5.72, 16.57], [-6.11, -3.38, 17.23], [0.0, -8.85, 17.96], [0.0, -0.17, 18.25], [-6.11, -7.3, 18.74], [0.0, -2.76, 18.86], [0.0, -10.94, 19.59], [0.0, -5.45, 21.74], [-6.11, -1.78, 22.48], [-5.77, -8.82, 22.19], [-6.1, -4.42, 23.22], [0.13, -7.7, 23.29], [0.01, -0.73, 23.72], [1.73, -10.2, 24.29], [-5.94, -4.36, 25.79], [-0.05, -8.94, 25.76], [0.31, -2.42, 25.99], [0.28, -11.84, 26.25], [-5.74, -7.23, 26.05], [-2.04, -2.72, 6.66], [-2.04, -10.89, 7.39], [-4.07, -6.37, 7.49], [-4.07, -1.63, 8.01], [-2.04, -4.82, 8.28], [-4.08, -10.27, 9.02], [-4.07, -7.94, 9.68], [-4.07, -1.55, 10.43], [-2.04, -4.72, 10.69], [-2.04, -0.01, 11.2], [-2.04, -7.31, 11.31], [-4.07, -3.64, 12.05], [-2.04, -10.0, 14.2], [-4.07, -6.33, 14.93], [-2.04, -1.79, 15.05], [-4.07, -8.92, 15.54], [-4.07, -0.24, 15.83], [-2.04, -5.72, 16.57], [-2.04, -3.38, 17.23], [-4.07, -8.85, 17.96], [-4.07, -0.17, 18.25], [-2.04, -7.3, 18.74], [-4.07, -2.76, 18.86], [-4.07, -10.94, 19.59], [-4.07, -5.45, 21.74], [-2.04, -1.78, 22.48], [-1.87, -9.06, 22.03], [-2.16, -4.41, 23.28], [-3.65, -7.58, 23.35], [-4.07, -0.72, 23.72], [-1.78, -10.24, 24.41], [-3.03, -4.82, 25.78], [-2.96, -7.81, 25.85], [-4.1, -2.16, 26.06], [-4.19, -10.4, 25.87], [-0.53, -5.9, 26.01], [-2.94, -8.06, 44.55], [-4.68, -8.4, 42.31], [-3.54, -9.72, 41.21], [-2.92, -8.08, 39.93], [-4.67, -8.41, 38.63], [-3.53, -9.72, 37.54], [-2.9, -8.08, 35.26], [-3.53, -9.72, 32.97], [-4.66, -8.4, 31.88], [-2.9, -8.07, 30.58], [-3.51, -9.73, 29.31], [-4.63, -8.41, 28.2], [-2.43, -11.02, 44.55], [-4.17, -11.36, 42.31], [-5.07, -0.84, 41.21], [-2.41, -11.04, 39.93], [-4.16, -11.37, 38.63], [-5.06, -0.84, 37.54], [-2.39, -11.04, 35.26], [-5.06, -0.84, 32.97], [-4.16, -11.36, 31.9], [-2.4, -11.03, 30.61], [-5.1, -0.87, 29.34], [-4.17, -11.37, 28.33], [-5.31, -10.04, 44.55], [1.09, -10.38, 42.31], [-5.91, -11.69, 41.21], [-5.29, -10.05, 39.93], [1.1, -10.38, 38.63], [-5.91, -11.7, 37.54], [-5.28, -10.05, 35.26], [-5.91, -11.7, 32.97], [1.1, -10.37, 31.89], [-5.29, -10.03, 30.62], [-5.92, -11.66, 29.34], [1.06, -10.35, 28.28], [-0.06, -9.05, 44.55], [-1.79, -9.39, 42.31], [-0.66, -10.71, 41.21], [-0.03, -9.06, 39.93], [-1.79, -9.39, 38.63], [-0.65, -10.71, 37.54], [-0.02, -9.07, 35.26], [-0.65, -10.71, 32.97], [-1.78, -9.38, 31.89], [-0.03, -9.04, 30.59], [-0.66, -10.69, 29.33], [-1.77, -9.39, 28.16], [-3.96, -2.14, 44.55], [-5.69, -2.48, 42.31], [-4.56, -3.8, 41.21], [-3.94, -2.15, 39.93], [-5.69, -2.48, 38.63], [-4.55, -3.8, 37.54], [-3.92, -2.16, 35.26], [-4.55, -3.8, 32.97], [-5.69, -2.49, 31.89], [-3.95, -2.17, 30.61], [-4.56, -3.8, 29.28], [-5.74, -2.5, 28.22], [-6.84, -1.16, 44.55], [-0.43, -1.49, 42.31], [-7.44, -2.81, 41.21], [-6.82, -1.17, 39.93], [-0.43, -1.5, 38.63], [-7.43, -2.81, 37.54], [-6.81, -1.17, 35.26], [-7.44, -2.82, 32.97], [-0.44, -1.5, 31.9], [-6.83, -1.17, 30.63], [-7.45, -2.8, 29.34], [-0.46, -1.44, 28.32], [-1.58, -0.17, 44.55], [-3.32, -0.51, 42.31], [-2.18, -1.83, 41.21], [-1.56, -0.18, 39.93], [-3.31, -0.51, 38.63], [-2.18, -1.83, 37.54], [-1.55, -0.18, 35.26], [-2.18, -1.83, 32.97], [-3.32, -0.51, 31.9], [-1.58, -0.17, 30.63], [-2.21, -1.82, 29.33], [-3.36, -0.53, 28.3], [-3.45, -5.1, 44.55], [-5.18, -5.44, 42.31], [-4.05, -6.76, 41.21], [-3.43, -5.12, 39.93], [-5.18, -5.44, 38.63], [-4.04, -6.76, 37.54], [-3.41, -5.12, 35.26], [-4.04, -6.76, 32.97], [-5.17, -5.44, 31.88], [-3.42, -5.12, 30.59], [-4.03, -6.76, 29.26], [-5.17, -5.45, 28.19], [-6.33, -4.12, 44.55], [0.07, -4.45, 42.31], [-6.93, -5.77, 41.21], [-6.31, -4.13, 39.93], [0.08, -4.46, 38.63], [-6.93, -5.78, 37.54], [-6.3, -4.13, 35.26], [-6.93, -5.78, 32.97], [0.08, -4.46, 31.88], [-6.31, -4.13, 30.6], [-6.92, -5.77, 29.26], [0.09, -4.41, 28.21], [-1.07, -3.13, 44.55], [-2.81, -3.47, 42.31], [-1.67, -4.79, 41.21], [-1.05, -3.14, 39.93], [-2.8, -3.47, 38.63], [-1.67, -4.79, 37.54], [-1.04, -3.15, 35.26], [-1.67, -4.79, 32.97], [-2.8, -3.48, 31.89], [-1.05, -3.15, 30.61], [-1.66, -4.77, 29.28], [-2.83, -3.46, 28.26], [-5.82, -7.08, 44.55], [0.58, -7.42, 42.31], [-6.42, -8.73, 41.21], [-5.8, -7.09, 39.93], [0.59, -7.42, 38.63], [-6.42, -8.74, 37.54], [-5.79, -7.09, 35.26], [-6.42, -8.74, 32.97], [0.59, -7.41, 31.88], [-5.79, -7.08, 30.58], [-6.39, -8.71, 29.29], [0.6, -7.42, 28.17], [-0.57, -6.09, 44.55], [-2.3, -6.43, 42.31], [-1.16, -7.75, 41.21], [-0.54, -6.1, 39.93], [-2.29, -6.43, 38.63], [-1.16, -7.75, 37.54], [-0.53, -6.11, 35.26], [-1.16, -7.75, 32.97], [-2.29, -6.43, 31.88], [-0.53, -6.1, 30.57], [-1.17, -7.75, 29.24], [-2.27, -6.4, 28.16]], "largest_force_eV_per_A": 0.034}, "notes_on_the_results": {"warnings": ["The joined cell has rearranged, moving an atom of Te in GaTe by 1.9 Å, and another search could end elsewhere."]}, "run_times": ["structure search with the learned potential PET-MAD and D3 (216 atoms): 272 s on 16 vCPUs (Intel Xeon).", "r²SCAN+rVV10 potentials and edges of a bulk crystal in our DFT code (12 atoms): 12 s on 16 vCPUs (Intel Xeon).", "HSE06 band edges of a bulk crystal in our DFT code (12 atoms): 23 s on 16 vCPUs (Intel Xeon).", "r²SCAN+rVV10 relaxation of a slab in our DFT code, 3 runs (72 to 216 atoms): 58 to 479 s each on 16 vCPUs (AMD EPYC).", "r²SCAN+rVV10 single point of a slab in our DFT code (216 atoms): 442 s on 60 vCPUs (AMD EPYC).", "r²SCAN+rVV10 single point of a slab in our DFT code, 2 runs (72 to 144 atoms): 106 to 199 s each on 16 vCPUs (AMD EPYC)."]}